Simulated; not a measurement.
{"series": "Local modes of C_O(+2) across hosts", "what_changes": "the host", "about": "These values are gathered from the members' own records, and the series may have further members that aren't given here. A pair of members is compared in the methods that have both. The methods disagree on it if two put it in opposite orders, each by more than any stated margin, and it's otherwise too close to tell if one is within that margin. Signs are counted likewise. A percentage is null where the mean size is within the margin. Agreement between methods doesn't show that they're right.", "quantities": [{"quantity": "the harmonic wavenumber of the highest local vibrational mode of the defect's light atoms and their neighbours, in cm⁻¹", "methods_and_checks": ["Plane-wave PAW DFT in VASP, by finite displacements, in cells of 64 to 224 sites. Each method relaxes the defect itself, on one fixed lattice. A mode counts as local only outside the host's phonon bands, so a defect with none may still vibrate faster than one whose mode lies in a gap between them. Another method's value is for the mode that is highest in r²SCAN, though it may not be that method's own highest. It's r²SCAN's value times their ratio, which may be from a smaller cell or fewer k-points. A small v is a vacancy. For modes of heavier atoms, r²SCAN passed a check against 45 measured lines in semiconductors, with none in an oxide. It found no mode for one. Its harmonic values of the rest were 2.0% off on average and 9% at worst, and its changes between defects in one host were 8% off, with the right sign in 269 of the 270 that were over 3%. HSE06 was about 2% off, and PBEsol and RPBE 3 to 4% too low."], "members": [{"member": "Hf₀.₅Zr₀.₅O₂ in hafnia's polar orthorhombic form, with Hf and Zr in alternate (001) planes", "note": "In r²SCAN it lies 11% above the host's phonon bands. The light atom with the largest share is C (56%), which is nearest to O at 1.47 Å and O at 1.50 Å.", "r²SCAN": 871.0, "HSE06": 918.0, "PBEsol": 869.0, "RPBE": 854.0}, {"member": "bixbyite In₂O₃", "note": "In r²SCAN it lies 127% above the host's phonon bands. The light atom with the largest share is C (63%), which is nearest to O at 1.27 Å and O at 1.30 Å.", "r²SCAN": 1428.0, "HSE06": 1498.0, "PBEsol": 1408.0, "RPBE": 1404.0}, {"member": "polar orthorhombic HfO₂", "note": "In r²SCAN it lies 10% above the host's phonon bands. The light atom with the largest share is C (59%), which is nearest to O at 1.48 Å and O at 1.51 Å.", "r²SCAN": 865.0, "HSE06": 913.0, "PBEsol": 864.0, "RPBE": 852.0}, {"member": "rutile SnO₂", "note": "In r²SCAN it lies 79% above the host's phonon bands. The light atom with the largest share is C (65%), which is nearest to O at 1.27 Å and O at 1.31 Å.", "r²SCAN": 1389.0, "HSE06": 1451.0, "PBEsol": 1376.0, "RPBE": 1362.0}, {"member": "α-Al₂O₃", "note": "In r²SCAN it lies 4% above the host's phonon bands, but so near them that the longest longitudinal optical waves, which the cell lacks, may reach it. The light atom with the largest share is C (65%), which is nearest to O at 1.54 Å and O at 1.60 Å.", "r²SCAN": 910.0, "HSE06": 942.0, "PBEsol": 904.0, "RPBE": 899.0}, {"member": "α-quartz SiO₂", "note": "In r²SCAN it lies 21% above the host's phonon bands. The light atom with the largest share is C (58%), which is nearest to O at 1.27 Å and Si at 1.94 Å.", "r²SCAN": 1480.0, "HSE06": 1551.0, "PBEsol": 1478.0, "RPBE": 1440.0}], "agreement": {"margin": 10.0, "all methods": {"on_each_member's_sign": {"agree": 6, "disagree": 0}, "on_each_pair's_order": {"agree": 14, "disagree": 0, "too_close_to_tell": 1}}, "HSE06 against r²SCAN": {"on_each_member's_sign": {"agree": 6, "disagree": 0}, "on_each_pair's_order": {"agree": 14, "disagree": 0, "too_close_to_tell": 1}, "mean_difference": 55.0, "mean_absolute_difference_as_percent_of_the_mean_size": 4.8, "mean_absolute_difference_in_changes_between_members_as_percent_of_their_mean_size": 5.3}, "PBEsol against r²SCAN": {"on_each_member's_sign": {"agree": 6, "disagree": 0}, "on_each_pair's_order": {"agree": 14, "disagree": 0, "too_close_to_tell": 1}, "mean_difference": -7.33, "mean_absolute_difference_as_percent_of_the_mean_size": 0.6, "mean_absolute_difference_in_changes_between_members_as_percent_of_their_mean_size": 2.5}, "RPBE against r²SCAN": {"on_each_member's_sign": {"agree": 6, "disagree": 0}, "on_each_pair's_order": {"agree": 14, "disagree": 0, "too_close_to_tell": 1}, "mean_difference": -22.0, "mean_absolute_difference_as_percent_of_the_mean_size": 1.9, "mean_absolute_difference_in_changes_between_members_as_percent_of_their_mean_size": 3.7}}}]}